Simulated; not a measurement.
{"material": "Pnnm NiSb₂(010) on P-3m1 Ba₅Ta₄O₁₅(0001)", "family": "metals on semiconductors and insulators", "design": {"substrate": "Ba5Ta4O15", "film": "NiSb2", "fit": 1}, "method": "One abrupt interface between two stoichiometric slabs in vacuum, at 0 K, with the film strained to the substrate. Indices are on the axes of each space group's standard setting. Each crystal was relaxed beforehand in r²SCAN+rVV10 in VASP. The learned potential PET-MAD ranked its faces and endings, and with D3 chose the arrangement, and but for magnetic metals and some other magnets set the film's thinning and inner displacements and each slab's far face, which DFT holds as they are. r²SCAN+rVV10 in our DFT code (PAW, 480 eV, dipole correction) relaxed up to 6 Å on each side of the interface, and the same atoms of each slab alone, for up to three pairs of endings. The values are those of the pair with the highest work of separation less the cost of its two cuts, which is the potential's less what the bare slabs gain in DFT. Band edges are those of the unstrained bulk crystals in HSE06, plus any spin–orbit shift from r²SCAN in VASP, lined up by the atoms' potentials in each slab's middle, and followed to the interface along any field there.", "check_against_measurements": {"summary": "The barriers were compared with published measurements on 249 pairs, whatever face was measured and with a pair's two barriers related by its measured gap, and were 0.45 eV off for electrons and 0.53 for holes (root mean square), with the largest misses on wide gaps. Their differences between two substrates under one metal beat predicting none, though for electrons only narrowly without the gaps of over 5 eV, but those between two metals on one substrate didn't: they were 0.44 eV off against 0.38, though 70% of those measured at 0.2 eV or more had the right sign. The works were compared with those of 62 pairs, mostly from liquid drops on ceramics or glass and then raised by 28% (the median by which the solid metals' calculated surface energies exceed their liquids' measured surface tensions), and were 0.76 J/m² too high on average, most of all on nitrides, SiC and diamond, and their differences were worse than predicting none (1.04 against 0.54 J/m²). The dipole is unchecked. Where two metals' barriers were calculated to differ by 0.65 eV or more, the measured difference was typically a third of that, so a ranking of metals is the calculation's, and may not hold in real contacts. The 25 electron barriers that were calculated at 0.6 eV or less, with 1.5 eV or more for holes, were 0.5 eV too low on average. About a fifth of the library was added after this comparison: most of its magnets, ordered alloys and semimetals, every crystal of over 24 atoms, and those with Pr, Nd or a noble gas. Eleven electron barriers with those metals, seven of them Cr's, were then 0.77 eV off, or 0.43 without Cr on BN, which was 2.2 eV too low. Three more were stopped unfinished.", "properties": {"electron barrier": {"bar": "missed, with an error in a change of substrate of 0.63 eV, against a bar of 0.40 and 1.31 for predicting no change", "least_change_taken_as_resolved": "0.65 eV"}, "hole barrier": {"bar": "missed, with an error in a change of substrate of 0.80 eV, against a bar of 0.40 and 1.71 for predicting no change", "least_change_taken_as_resolved": "0.8 eV"}}, "failed": {"a barrier's change between two metals on one substrate": "an error of 0.44 eV, against a bar of 0.40 and 0.38 for predicting no change", "work of separation": "an error in a change of 1.04 J/m², against a bar of 0.45 and 0.54 for predicting no change"}}, "known_limit": "Against measurements of liquid metals on crystals with a gap, this method's works of separation did worse than predicting no change. They are those of ideal, clean faces, and can be many times the measured ones, above all on diamond, SiC and nitrides.", "warnings": ["Nothing tests how far the two crystals would react in time, or whether this interface could be grown. Other faces, endings or oxygen contents can give very different values."], "substrate": {"formula": "Ba5Ta4O15", "space_group": "P-3m1", "lattice_lengths_A": [5.779, 5.779, 11.782], "face": "(0001)", "cells_in_the_ending": 1, "outer_planes_before_relaxing": "Ba, O₃ at 0.5 Å, Ta at 1.4 Å, BaO₃ at 2.8 Å", "on_the_relaxed_bare_face": "each element's outermost atom lies at a depth of 0.0 Å for Ba, 0.3 Å for O and 1.2 Å for Ta", "hse06_gap_eV": 4.35, "r2scan_rvv10_gap_without_spin_orbit_coupling_eV": 3.53, "spin_orbit_coupling_included": true, "bare_ionisation_energy_eV": 5.79, "bare_electron_affinity_eV": 1.45}, "film": {"formula": "NiSb2", "space_group": "Pnnm", "lattice_lengths_A": [5.172, 6.294, 3.848], "face": "(010)", "cells_in_the_ending": 1, "outer_planes_before_relaxing": "Sb, Ni at 0.9 Å, Sb at 1.8 Å", "on_the_relaxed_bare_face": "each element's outermost atom lies at a depth of 0.0 Å for Sb and 1.1 Å for Ni", "note": "The lattice lengths are the unstrained crystal's, and the bare levels the strained film's.", "bare_work_function_eV": 4.79}, "fit": "6 cells of NiSb₂(010) on 4 of Ba₅Ta₄O₁₅(0001), with [100] along [1-100], in 115.7 Å² and 264 atoms; the film is strained by +0.1% and −3.2% in the plane and +1.4% along its normal", "values": {"electron_barrier_eV": 1.93, "hole_barrier_eV": 2.42, "work_of_separation_J_per_m2": 0.42, "shortest_distance_across_A": 2.88, "interface_dipole_eV": 1.41}, "standard_errors": {}, "definitions": {"electron_barrier_eV": "The substrate's conduction edge less the Fermi level.", "hole_barrier_eV": "The Fermi level less the substrate's valence edge.", "work_of_separation_J_per_m2": "The energy to part the interface into two relaxed slabs, with the film still strained.", "shortest_distance_across_A": "The shortest distance between an atom of the substrate and one of the film.", "interface_dipole_eV": "How far joining raises the film's levels against the substrate's, from where a common vacuum level puts them."}, "search": ["the learned potential PET-MAD, with D3's dispersion, relaxed 32 placings, and has a work of separation of 0.48 J/m² for this one", "Ba₅Ta₄O₁₅ ends, before relaxing and in one cell of its face, in Ba, O₃ at 0.5 Å, Ta at 1.4 Å, BaO₃ at 2.8 Å", "NiSb₂ ends, before relaxing and in one cell of its face, in Sb, Ni at 0.9 Å, Sb at 1.8 Å"], "other_endings": [], "bonding": "shortest distance across 2.88 Å (Sb–O, the film's atom first); contacts within 1.17 times their covalent radii and 0.7 Å of both atoms' shortest: Sb–Ba 2.6 per nm² at 3.61–3.67 Å, Ni–Ba 2.6 per nm² at 3.77–3.95 Å", "structure": {"cell_A": [[0.0, 10.01, 0.0], [-11.558, 0.0, 0.0], [0.0, 0.0, 50.4]], "symbols": "Ba O O O Ta Ba O O O Ta Ba O O O Ta O O O Ba Ta O O O Ba Ba O O O Ta Ba O O O Ta Ba O O O Ta O O O Ba Ta O O O Ba Ba O O O Ta Ba O O O Ta Ba O O O Ta O O O Ba Ta O O O Ba Ba O O O Ta Ba O O O Ta Ba O O O Ta O O O Ba Ta O O O Ba Ba O O O Ta Ba O O O Ta Ba O O O Ta O O O Ba Ta O O O Ba Ba O O O Ta Ba O O O Ta Ba O O O Ta O O O Ba Ta O O O Ba Ba O O O Ta Ba O O O Ta Ba O O O Ta O O O Ba Ta O O O Ba Ba O O O Ta Ba O O O Ta Ba O O O Ta O O O Ba Ta O O O Ba Sb Ni Sb Sb Ni Sb Sb Ni Sb Sb Ni Sb Sb Ni Sb Sb Ni Sb Sb Ni Sb Sb Ni Sb Sb Ni Sb Sb Ni Sb Sb Ni Sb Sb Ni Sb Sb Ni Sb Sb Ni Sb Sb Ni Sb Sb Ni Sb Sb Ni Sb Sb Ni Sb Sb Ni Sb Sb Ni Sb Sb Ni Sb Sb Ni Sb Sb Ni Sb Sb Ni Sb", "substrate_atoms": 192, "positions_from_the_learned_potential_A": [[-5.78, 3.34, 7.33], [-2.89, 3.37, 7.65], [-4.37, 0.82, 7.64], [-1.42, 0.81, 7.65], [-5.78, 0.0, 8.49], [-2.89, 1.67, 9.66], [-5.78, 1.7, 9.96], [-4.36, 4.15, 9.96], [-7.19, 4.15, 9.96], [-5.78, 3.34, 11.01], [-5.78, 0.0, 12.23], [-7.22, 2.5, 12.23], [-4.33, 2.5, 12.23], [-5.78, 5.0, 12.23], [-2.89, 1.67, 13.46], [-2.89, 3.32, 14.48], [-4.32, 0.84, 14.48], [-1.46, 0.84, 14.48], [-5.78, 3.34, 14.73], [-5.78, 0.0, 15.93], [-5.78, 1.64, 16.79], [-4.31, 4.18, 16.79], [-7.24, 4.18, 16.79], [-2.89, 1.67, 17.32], [-5.78, 3.34, 18.93], [-2.89, 3.36, 19.46], [-4.36, 0.82, 19.46], [-1.42, 0.82, 19.46], [-5.78, 0.0, 20.31], [-2.89, 1.67, 21.52], [-5.78, 1.68, 21.76], [-4.35, 4.16, 21.76], [-7.21, 4.16, 21.76], [-5.78, 3.34, 22.79], [-5.78, 0.0, 24.01], [-7.22, 2.5, 24.01], [-4.33, 2.5, 24.01], [-5.78, 5.0, 24.01], [-2.89, 1.67, 25.26], [-2.96, 3.32, 26.26], [-4.29, 0.79, 26.27], [-1.43, 0.9, 26.27], [-5.76, 3.34, 26.6], [-5.77, 10.0, 27.74], [-5.56, 1.59, 28.62], [-4.41, 4.44, 28.6], [-7.37, 4.03, 28.58], [-2.93, 1.66, 29.17], [-8.67, 8.35, 7.33], [-5.78, 8.38, 7.65], [-7.26, 5.83, 7.64], [-4.31, 5.81, 7.65], [-8.67, 5.01, 8.49], [-5.78, 6.67, 9.66], [-8.67, 6.71, 9.96], [-7.25, 9.16, 9.96], [-10.08, 9.16, 9.96], [-8.67, 8.34, 11.01], [-8.67, 5.0, 12.23], [-10.11, 7.51, 12.23], [-7.22, 7.51, 12.23], [-8.67, 10.01, 12.23], [-5.78, 6.67, 13.46], [-5.78, 8.32, 14.48], [-7.21, 5.85, 14.48], [-4.35, 5.85, 14.48], [-8.67, 8.34, 14.73], [-8.67, 5.0, 15.93], [-8.67, 6.65, 16.79], [-7.2, 9.19, 16.79], [-10.13, 9.19, 16.79], [-5.78, 6.67, 17.32], [-8.67, 8.34, 18.93], [-5.78, 8.37, 19.46], [-7.24, 5.83, 19.46], [-4.31, 5.83, 19.46], [-8.67, 5.0, 20.31], [-5.78, 6.67, 21.52], [-8.67, 6.69, 21.76], [-7.24, 9.17, 21.76], [-10.1, 9.17, 21.76], [-8.67, 8.34, 22.79], [-8.67, 5.0, 24.01], [-10.11, 7.51, 24.01], [-7.22, 7.51, 24.01], [-8.67, 10.01, 24.01], [-5.77, 6.68, 25.25], [-5.84, 8.33, 26.25], [-7.17, 5.82, 26.28], [-4.32, 5.92, 26.29], [-8.68, 8.35, 26.57], [-8.68, 5.0, 27.73], [-8.52, 6.62, 28.61], [-7.28, 9.35, 28.57], [-10.26, 9.03, 28.57], [-5.89, 6.69, 29.09], [-11.56, 3.34, 7.33], [-8.67, 3.37, 7.65], [-10.15, 0.82, 7.64], [-7.2, 0.81, 7.65], [-0.0, 0.0, 8.49], [-8.67, 1.67, 9.66], [-0.0, 1.7, 9.96], [-10.14, 4.15, 9.96], [-1.41, 4.15, 9.96], [-0.0, 3.34, 11.01], [0.0, 0.0, 12.23], [-1.44, 2.5, 12.23], [-10.11, 2.5, 12.23], [-0.0, 5.0, 12.23], [-8.67, 1.67, 13.46], [-8.67, 3.32, 14.48], [-10.1, 0.84, 14.48], [-7.24, 0.84, 14.48], [-0.0, 3.34, 14.73], [0.0, 0.0, 15.93], [-0.0, 1.64, 16.79], [-10.09, 4.18, 16.79], [-1.47, 4.18, 16.79], [-8.67, 1.67, 17.32], [-0.0, 3.34, 18.93], [-8.67, 3.36, 19.46], [-10.13, 0.82, 19.46], [-7.2, 0.82, 19.46], [0.0, 0.0, 20.31], [-8.67, 1.67, 21.52], [-0.0, 1.68, 21.76], [-10.13, 4.16, 21.76], [-1.43, 4.16, 21.76], [-0.0, 3.34, 22.79], [0.0, 0.0, 24.01], [-1.44, 2.5, 24.01], [-10.11, 2.5, 24.01], [-0.0, 5.0, 24.01], [-8.67, 1.67, 25.25], [-8.72, 3.32, 26.26], [-10.07, 0.81, 26.27], [-7.22, 0.91, 26.28], [-0.01, 3.34, 26.59], [-0.0, 0.03, 27.75], [-11.31, 1.62, 28.62], [-10.18, 4.36, 28.57], [-1.63, 3.92, 28.58], [-8.65, 1.67, 29.03], [-2.89, 8.35, 7.33], [-11.56, 8.38, 7.65], [-1.48, 5.83, 7.64], [-10.09, 5.81, 7.65], [-2.89, 5.01, 8.49], [-0.0, 6.67, 9.66], [-2.89, 6.71, 9.96], [-1.47, 9.16, 9.96], [-4.3, 9.16, 9.96], [-2.89, 8.34, 11.01], [-2.89, 5.0, 12.23], [-4.33, 7.51, 12.23], [-1.44, 7.51, 12.23], [-2.89, 10.01, 12.23], [-11.56, 6.67, 13.46], [-0.0, 8.32, 14.48], [-1.43, 5.85, 14.48], [-10.13, 5.85, 14.48], [-2.89, 8.34, 14.73], [-2.89, 5.0, 15.93], [-2.89, 6.65, 16.79], [-1.42, 9.19, 16.79], [-4.36, 9.19, 16.79], [-11.56, 6.67, 17.32], [-2.89, 8.34, 18.93], [-0.0, 8.37, 19.46], [-1.47, 5.83, 19.46], [-10.09, 5.83, 19.46], [-2.89, 5.0, 20.31], [-11.56, 6.67, 21.52], [-2.89, 6.69, 21.76], [-1.46, 9.17, 21.76], [-4.32, 9.17, 21.76], [-2.89, 8.34, 22.79], [-2.89, 5.0, 24.01], [-4.33, 7.51, 24.01], [-1.44, 7.51, 24.01], [-2.89, 10.01, 24.01], [-0.01, 6.67, 25.25], [-0.06, 8.32, 26.27], [-1.4, 5.79, 26.26], [-10.1, 5.9, 26.26], [-2.87, 8.34, 26.61], [-2.87, 5.02, 27.76], [-2.55, 6.6, 28.64], [-1.51, 9.42, 28.6], [-4.49, 8.97, 28.57], [-11.43, 6.71, 29.15], [-3.12, 1.64, 43.07], [-5.04, 0.5, 41.92], [-3.12, 8.98, 41.36], [-5.04, 1.64, 39.77], [-3.12, 8.04, 38.9], [-5.04, 9.43, 37.99], [-3.11, 1.94, 36.63], [-5.04, 0.54, 35.73], [-3.12, 9.16, 34.85], [-5.04, 1.54, 33.32], [-3.13, 8.03, 32.7], [-5.03, 9.24, 31.61], [-3.12, 6.64, 43.07], [-5.04, 5.5, 41.92], [-3.12, 3.98, 41.36], [-5.04, 6.65, 39.77], [-3.12, 3.03, 38.9], [-5.04, 4.43, 37.99], [-3.12, 6.93, 36.62], [-5.04, 5.54, 35.72], [-3.11, 4.14, 34.83], [-5.03, 6.5, 33.26], [-3.1, 3.0, 32.65], [-5.04, 4.12, 31.55], [-6.97, 1.64, 43.07], [-8.9, 0.5, 41.92], [-6.97, 8.98, 41.36], [-8.9, 1.64, 39.77], [-6.97, 8.04, 38.9], [-8.9, 9.43, 37.99], [-6.98, 1.93, 36.62], [-8.9, 0.53, 35.71], [-6.96, 9.15, 34.83], [-8.9, 1.47, 33.23], [-6.94, 8.01, 32.67], [-8.89, 9.09, 31.53], [-6.97, 6.64, 43.07], [-8.9, 5.5, 41.92], [-6.97, 3.98, 41.36], [-8.9, 6.65, 39.77], [-6.97, 3.03, 38.9], [-8.9, 4.43, 37.99], [-6.96, 6.94, 36.62], [-8.89, 5.55, 35.73], [-6.97, 4.15, 34.84], [-8.89, 6.55, 33.31], [-6.99, 3.01, 32.68], [-8.9, 4.23, 31.61], [-10.82, 1.64, 43.07], [-1.19, 0.5, 41.92], [-10.82, 8.98, 41.36], [-1.19, 1.64, 39.77], [-10.82, 8.04, 38.9], [-1.19, 9.43, 37.99], [-10.81, 1.93, 36.62], [-1.19, 0.54, 35.73], [-10.83, 9.15, 34.83], [-1.18, 1.53, 33.3], [-10.83, 8.0, 32.67], [-1.2, 9.2, 31.6], [-10.82, 6.64, 43.07], [-1.19, 5.5, 41.92], [-10.82, 3.98, 41.36], [-1.19, 6.65, 39.77], [-10.82, 3.03, 38.9], [-1.19, 4.43, 37.99], [-10.82, 6.94, 36.62], [-1.19, 5.54, 35.72], [-10.82, 4.15, 34.84], [-1.21, 6.52, 33.28], [-10.81, 3.02, 32.68], [-1.18, 4.18, 31.56]], "relaxed_positions_A": [[-5.78, 3.34, 7.33], [-2.89, 3.37, 7.65], [-4.37, 0.82, 7.64], [-1.42, 0.81, 7.65], [-5.78, 0.0, 8.49], [-2.89, 1.67, 9.66], [-5.78, 1.7, 9.96], [-4.36, 4.15, 9.96], [-7.19, 4.15, 9.96], [-5.78, 3.34, 11.01], [-5.78, 0.0, 12.23], [-7.22, 2.5, 12.23], [-4.33, 2.5, 12.23], [-5.78, 5.0, 12.23], [-2.89, 1.67, 13.46], [-2.89, 3.32, 14.48], [-4.32, 0.84, 14.48], [-1.46, 0.84, 14.48], [-5.78, 3.34, 14.73], [-5.78, 0.0, 15.93], [-5.78, 1.64, 16.79], [-4.31, 4.18, 16.79], [-7.24, 4.18, 16.79], [-2.89, 1.67, 17.32], [-5.78, 3.34, 18.93], [-2.89, 3.36, 19.46], [-4.36, 0.82, 19.46], [-1.42, 0.82, 19.46], [-5.78, 0.0, 20.31], [-2.89, 1.67, 21.52], [-5.78, 1.68, 21.76], [-4.35, 4.16, 21.76], [-7.21, 4.16, 21.76], [-5.78, 3.34, 22.79], [-5.78, 0.0, 24.01], [-7.22, 2.5, 24.01], [-4.33, 2.5, 24.01], [-5.78, 5.0, 24.01], [-2.89, 1.67, 25.24], [-2.94, 3.31, 26.28], [-4.29, 0.81, 26.27], [-1.45, 0.88, 26.28], [-5.77, 3.35, 26.58], [-5.78, 10.02, 27.72], [-5.62, 1.62, 28.6], [-4.39, 4.38, 28.61], [-7.34, 4.09, 28.57], [-2.92, 1.65, 29.01], [-8.67, 8.35, 7.33], [-5.78, 8.38, 7.65], [-7.26, 5.83, 7.64], [-4.31, 5.81, 7.65], [-8.67, 5.01, 8.49], [-5.78, 6.67, 9.66], [-8.67, 6.71, 9.96], [-7.25, 9.16, 9.96], [-10.08, 9.16, 9.96], [-8.67, 8.34, 11.01], [-8.67, 5.0, 12.23], [-10.11, 7.51, 12.23], [-7.22, 7.51, 12.23], [-8.67, 10.01, 12.23], [-5.78, 6.67, 13.46], [-5.78, 8.32, 14.48], [-7.21, 5.85, 14.48], [-4.35, 5.85, 14.48], [-8.67, 8.34, 14.73], [-8.67, 5.0, 15.93], [-8.67, 6.65, 16.79], [-7.2, 9.19, 16.79], [-10.13, 9.19, 16.79], [-5.78, 6.67, 17.32], [-8.67, 8.34, 18.93], [-5.78, 8.37, 19.46], [-7.24, 5.83, 19.46], [-4.31, 5.83, 19.46], [-8.67, 5.0, 20.31], [-5.78, 6.67, 21.52], [-8.67, 6.69, 21.76], [-7.24, 9.17, 21.76], [-10.1, 9.17, 21.76], [-8.67, 8.34, 22.79], [-8.67, 5.0, 24.01], [-10.11, 7.51, 24.01], [-7.22, 7.51, 24.01], [-8.67, 10.01, 24.01], [-5.77, 6.68, 25.23], [-5.82, 8.32, 26.27], [-7.18, 5.83, 26.28], [-4.33, 5.9, 26.29], [-8.67, 8.35, 26.55], [-8.68, 5.02, 27.71], [-8.56, 6.64, 28.58], [-7.26, 9.33, 28.57], [-10.22, 9.08, 28.57], [-5.88, 6.7, 28.97], [-11.56, 3.34, 7.33], [-8.67, 3.37, 7.65], [-10.15, 0.82, 7.64], [-7.2, 0.81, 7.65], [-0.0, 0.0, 8.49], [-8.67, 1.67, 9.66], [-0.0, 1.7, 9.96], [-10.14, 4.15, 9.96], [-1.41, 4.15, 9.96], [-0.0, 3.34, 11.01], [0.0, 0.0, 12.23], [-1.44, 2.5, 12.23], [-10.11, 2.5, 12.23], [0.0, 5.0, 12.23], [-8.67, 1.67, 13.46], [-8.67, 3.32, 14.48], [-10.1, 0.84, 14.48], [-7.24, 0.84, 14.48], [0.0, 3.34, 14.73], [0.0, 0.0, 15.93], [0.0, 1.64, 16.79], [-10.09, 4.18, 16.79], [-1.47, 4.18, 16.79], [-8.67, 1.67, 17.32], [0.0, 3.34, 18.93], [-8.67, 3.36, 19.46], [-10.13, 0.82, 19.46], [-7.2, 0.82, 19.46], [0.0, 0.0, 20.31], [-8.67, 1.67, 21.52], [0.0, 1.68, 21.76], [-10.13, 4.16, 21.76], [-1.43, 4.16, 21.76], [0.0, 3.34, 22.79], [0.0, 0.0, 24.01], [-1.44, 2.5, 24.01], [-10.11, 2.5, 24.01], [0.0, 5.0, 24.01], [-8.67, 1.67, 25.22], [-8.71, 3.31, 26.27], [-10.07, 0.82, 26.27], [-7.23, 0.89, 26.27], [-0.01, 3.34, 26.57], [0.01, 0.03, 27.73], [-11.37, 1.63, 28.6], [-10.16, 4.34, 28.57], [-1.6, 4.0, 28.6], [-8.65, 1.7, 28.94], [-2.89, 8.35, 7.33], [-11.56, 8.38, 7.65], [-1.48, 5.83, 7.64], [-10.09, 5.81, 7.65], [-2.89, 5.01, 8.49], [-0.0, 6.67, 9.66], [-2.89, 6.71, 9.96], [-1.47, 9.16, 9.96], [-4.3, 9.16, 9.96], [-2.89, 8.34, 11.01], [-2.89, 5.0, 12.23], [-4.33, 7.51, 12.23], [-1.44, 7.51, 12.23], [-2.89, 10.01, 12.23], [-11.56, 6.67, 13.46], [0.0, 8.32, 14.48], [-1.43, 5.85, 14.48], [-10.13, 5.85, 14.48], [-2.89, 8.34, 14.73], [-2.89, 5.0, 15.93], [-2.89, 6.65, 16.79], [-1.42, 9.19, 16.79], [-4.36, 9.19, 16.79], [-11.56, 6.67, 17.32], [-2.89, 8.34, 18.93], [0.0, 8.37, 19.46], [-1.47, 5.83, 19.46], [-10.09, 5.83, 19.46], [-2.89, 5.0, 20.31], [-11.56, 6.67, 21.52], [-2.89, 6.69, 21.76], [-1.46, 9.17, 21.76], [-4.32, 9.17, 21.76], [-2.89, 8.34, 22.79], [-2.89, 5.0, 24.01], [-4.33, 7.51, 24.01], [-1.44, 7.51, 24.01], [-2.89, 10.01, 24.01], [-0.01, 6.67, 25.23], [-0.05, 8.31, 26.28], [-1.4, 5.8, 26.28], [-10.11, 5.89, 26.26], [-2.88, 8.34, 26.59], [-2.89, 5.03, 27.75], [-2.65, 6.62, 28.61], [-1.47, 9.37, 28.62], [-4.46, 9.06, 28.57], [-11.48, 6.7, 28.99], [-3.11, 1.62, 42.98], [-5.04, 0.48, 41.83], [-3.11, 8.96, 41.27], [-5.04, 1.63, 39.68], [-3.11, 8.02, 38.8], [-5.04, 9.41, 37.9], [-3.11, 1.93, 36.53], [-5.03, 0.51, 35.64], [-3.11, 9.13, 34.71], [-5.02, 1.49, 33.2], [-3.12, 7.91, 32.59], [-5.02, 9.14, 31.57], [-3.11, 6.62, 42.98], [-5.04, 5.48, 41.83], [-3.11, 3.96, 41.27], [-5.04, 6.63, 39.68], [-3.11, 3.01, 38.8], [-5.04, 4.41, 37.9], [-3.11, 6.91, 36.53], [-5.04, 5.5, 35.63], [-3.11, 4.13, 34.7], [-5.04, 6.39, 33.13], [-3.1, 2.96, 32.54], [-5.06, 4.0, 31.41], [-6.97, 1.62, 42.98], [-8.89, 0.48, 41.83], [-6.96, 8.96, 41.27], [-8.89, 1.63, 39.68], [-6.96, 8.02, 38.8], [-8.89, 9.41, 37.9], [-6.97, 1.91, 36.52], [-8.89, 0.49, 35.62], [-6.95, 9.13, 34.7], [-8.89, 1.36, 33.11], [-6.94, 7.93, 32.57], [-8.88, 8.98, 31.38], [-6.97, 6.62, 42.98], [-8.89, 5.48, 41.83], [-6.96, 3.96, 41.27], [-8.89, 6.63, 39.68], [-6.96, 3.01, 38.8], [-8.89, 4.41, 37.9], [-6.96, 6.92, 36.52], [-8.89, 5.52, 35.63], [-6.97, 4.13, 34.7], [-8.89, 6.5, 33.2], [-6.98, 2.91, 32.58], [-8.9, 4.13, 31.6], [-10.82, 1.62, 42.98], [-1.19, 0.48, 41.83], [-10.82, 8.96, 41.27], [-1.19, 1.63, 39.68], [-10.82, 8.02, 38.8], [-1.19, 9.41, 37.9], [-10.81, 1.91, 36.52], [-1.19, 0.51, 35.64], [-10.83, 9.14, 34.7], [-1.2, 1.46, 33.18], [-10.83, 7.95, 32.56], [-1.22, 9.09, 31.52], [-10.82, 6.62, 42.98], [-1.19, 5.48, 41.83], [-10.82, 3.96, 41.27], [-1.19, 6.63, 39.68], [-10.82, 3.01, 38.8], [-1.19, 4.41, 37.9], [-10.82, 6.93, 36.53], [-1.18, 5.51, 35.64], [-10.82, 4.12, 34.7], [-1.18, 6.43, 33.16], [-10.81, 2.91, 32.59], [-1.15, 4.06, 31.45]], "largest_force_eV_per_A": 0.033}, "run_times": ["structure search with the learned potential PET-MAD and D3 (264 atoms): 708 s on 16 vCPUs (AMD EPYC).", "r²SCAN+rVV10 potentials and edges of a bulk crystal in our DFT code (24 atoms): 6 s on 16 vCPUs (AMD EPYC).", "HSE06 band edges of a bulk crystal in our DFT code (24 atoms): 8 s on 60 vCPUs (AMD EPYC).", "r²SCAN+rVV10 relaxation of a slab in our DFT code, 3 runs (72 to 264 atoms): 83 to 2,507 s each on 16 vCPUs (Intel Xeon).", "r²SCAN+rVV10 single point of a slab in our DFT code, 2 runs (192 to 264 atoms): 321 to 729 s each on 60 vCPUs (Intel Xeon).", "r²SCAN+rVV10 single point of a slab in our DFT code (72 atoms): 97 s on 16 vCPUs (Intel Xeon)."]}